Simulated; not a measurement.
{"series": "Pairs of Y on a site of Hf with a defect on a site of O in polar orthorhombic HfO2, at the charge -1", "what_changes": "the partner", "about": "These values are gathered from the members' own records, and the series may have further members that aren't given here. A pair of members is compared in the methods that have both. The methods disagree on it if two put it in opposite orders, each by more than any stated margin, and it's otherwise too close to tell if one is within that margin. Signs are counted likewise. A percentage is null where the mean size is within the margin. Agreement between methods doesn't show that they're right.", "quantities": [{"quantity": "the relaxation volume with the Fermi level tied to the valence band's edge, in Å³", "methods_and_checks": ["Plane-wave PAW DFT, from supercells' stresses, with each method on its own lattice. Against measurements, and as a share of their mean size, HSE06 missed the volumes of 12 dopants in Si, Ge, GaAs and diamond by 20% on average, the pressure shifts of 16 levels in Si, Ge, GaAs and InP by 19%, and the traceless dipoles of 6 defects in Si and diamond by 26%, with every clear sign right. Most of those levels' shifts are largely the band's own. No other host was checked, and so no oxide or nitride."], "members": [{"member": "C on a site of O", "HSE06": 10.6, "DD-r²SCAN": 10.8, "r²SCAN": 10.9}, {"member": "a vacancy of O", "HSE06": 4.8, "DD-r²SCAN": 5.0, "r²SCAN": 4.9}], "agreement": {"margin": 0.7, "all methods": {"on_each_member's_sign": {"agree": 2, "disagree": 0}, "on_each_pair's_order": {"agree": 1, "disagree": 0}}, "DD-r²SCAN against HSE06": {"on_each_member's_sign": {"agree": 2, "disagree": 0}, "on_each_pair's_order": {"agree": 1, "disagree": 0}, "mean_difference": 0.2, "mean_absolute_difference_as_percent_of_the_mean_size": 2.6, "mean_absolute_difference_in_changes_between_members_as_percent_of_their_mean_size": 0.0}, "r²SCAN against HSE06": {"on_each_member's_sign": {"agree": 2, "disagree": 0}, "on_each_pair's_order": {"agree": 1, "disagree": 0}, "mean_difference": 0.2, "mean_absolute_difference_as_percent_of_the_mean_size": 2.6, "mean_absolute_difference_in_changes_between_members_as_percent_of_their_mean_size": 3.4}}}]}